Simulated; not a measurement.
{"series": "Adsorption of XeF2 on NHx-ended nitrides", "what_changes": "the nitride", "about": "These values are gathered from the members' own records, and the series may have further members that aren't given here. A pair of members is compared in the methods that have both. The methods disagree on it if two put it in opposite orders, each by more than any stated margin, and it's otherwise too close to tell if one is within that margin. Signs are counted likewise. A percentage is null where the mean size is within the margin. Agreement between methods doesn't show that they're right.", "quantities": [{"quantity": "adsorption energy, in eV", "methods_and_checks": ["Plane-wave PAW DFT, with one adsorbate in a periodic slab's cell. A learned potential proposed the poses, r²SCAN+rVV10 relaxed the best, and the other functionals took its lowest structure, which they relaxed again on metals and left as it was elsewhere, so another form may be lower in them. Each value is for the lowest structure found in which the adsorbate stays whole, counted from the clean slab and the free adsorbate, and is negative for binding. A member that reacted in every start, or in effect in its lowest structure, is missing. Reactions weren't searched for and no barrier was calculated, so a member with no remark on a lower product may be only metastable too. Members can also differ in their cell, as each one's coverage shows, and unlike surfaces in their slab's thickness and in how fully they're ended."], "members": [{"member": "AlN(0001), with NH₂ on three in four of the top Al atoms and NH₃ on the rest", "note": "1.0 per nm²; no bond to the surface; the search also met a lower product of a reaction, at -4.42 eV in r²SCAN+rVV10; its class is unchecked against measurements", "r²SCAN+rVV10": -0.33, "rev-vdW-DF2": -0.26, "RPBE-D3": -0.29, "HSE06-D3": -0.32, "ωB97M-V": -0.33}, {"member": "GaN(0001), with NH₂ on three in four of the top Ga atoms and NH₃ on the rest", "note": "1.0 per nm²; no bond to the surface; the search also met a lower product of a reaction, at -3.26 eV in r²SCAN+rVV10; its class is unchecked against measurements", "r²SCAN+rVV10": -0.34, "rev-vdW-DF2": -0.26, "RPBE-D3": -0.28, "HSE06-D3": -0.32, "ωB97M-V": -0.34}], "agreement": {"margin": 0.05, "all methods": {"on_each_member's_sign": {"agree": 2, "disagree": 0}, "on_each_pair's_order": {"agree": 0, "disagree": 0, "too_close_to_tell": 1}}, "rev-vdW-DF2 against r²SCAN+rVV10": {"on_each_member's_sign": {"agree": 2, "disagree": 0}, "on_each_pair's_order": {"agree": 0, "disagree": 0, "too_close_to_tell": 1}, "mean_difference": 0.075, "mean_absolute_difference_as_percent_of_the_mean_size": 22.4, "mean_absolute_difference_in_changes_between_members_as_percent_of_their_mean_size": null}, "RPBE-D3 against r²SCAN+rVV10": {"on_each_member's_sign": {"agree": 2, "disagree": 0}, "on_each_pair's_order": {"agree": 0, "disagree": 0, "too_close_to_tell": 1}, "mean_difference": 0.05, "mean_absolute_difference_as_percent_of_the_mean_size": 14.9, "mean_absolute_difference_in_changes_between_members_as_percent_of_their_mean_size": null}, "HSE06-D3 against r²SCAN+rVV10": {"on_each_member's_sign": {"agree": 2, "disagree": 0}, "on_each_pair's_order": {"agree": 0, "disagree": 0, "too_close_to_tell": 1}, "mean_difference": 0.015, "mean_absolute_difference_as_percent_of_the_mean_size": 4.5, "mean_absolute_difference_in_changes_between_members_as_percent_of_their_mean_size": null}, "ωB97M-V against r²SCAN+rVV10": {"on_each_member's_sign": {"agree": 2, "disagree": 0}, "on_each_pair's_order": {"agree": 0, "disagree": 0, "too_close_to_tell": 1}, "mean_difference": 0.0, "mean_absolute_difference_as_percent_of_the_mean_size": 0.0, "mean_absolute_difference_in_changes_between_members_as_percent_of_their_mean_size": null}}}]}